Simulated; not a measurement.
{"formula": "Ti3Te5", "space_group": "P-1", "property": "orbital make-up of the electronic states", "method": {"name": "r²SCAN+rVV10, with Löwdin's projections of the states", "program": "our DFT code", "known_error": "In our tests on 61 crystals, our DFT code and VASP agreed within 0.05 eV on a centre and 1 point on a share nine times in ten, but another choice of orbitals often changes a share by 10 to 60% of itself, and typically moves a centre by 0.1 eV, or by 0.3 for an early metal's d and 0.7 for a metal's p."}, "notes": ["Our DFT code projects the states on free atoms' orbitals, made orthogonal by Löwdin's method, and our own script averages over energy, so counts and shares are approximate.", "A shell's centre is the mean energy of the middle 80% of its filled states, over all its element's atoms, and its marks are the means around their 10% and 90% points. Its count includes its share of the bonds, so a formally empty shell has one too.", "Energies are from the Fermi level, and states are counted down to −17 eV. A shell may have gaps between its marks, so its centre is a mean and needn't be a level. Weight in a distant band can pull a mark far out, and the centre too.", "Densities of states are of both spins, and are converged to about 5%, except beside narrow peaks and in dips. Those at the Fermi level are averaged over about 0.1 eV, so beside a steep edge they take in its tail.", "The rest of the states lies in shells that aren't named, such as most elements' outer s, or in no orbital, as between the atoms. Most metals' empty p shells aren't projected on, so their neighbours' counts and shares take in part of that weight.", "These states are calculated without spin–orbit coupling, which would split Te 5p.", "The remaining notes are on the crystal's structure and ground state.", "r²SCAN+rVV10 can give a metal moments that are too large, or that the real one lacks, and can choose the wrong order."], "structure": {"cell": {"a": 6.723, "b": 7.473, "c": 9.247, "alpha": 105.55, "beta": 111.11, "gamma": 90.36}, "sites": [["Ti", "1a", 0, 0, 0], ["Ti", "1e", 0.5, 0.5, 0], ["Ti", "2i", 0.0977, 0.7169, 0.2001], ["Ti", "2i", 0.3137, 0.1038, 0.6021], ["Te", "2i", 0.0204, 0.9329, 0.6958], ["Te", "2i", 0.1804, 0.4494, 0.6984], ["Te", "2i", 0.2217, 0.3536, 0.1123], ["Te", "2i", 0.3883, 0.8586, 0.0921], ["Te", "2i", 0.4137, 0.7433, 0.5018]], "relaxed_in": "r²SCAN+rVV10", "starting_structure": "a guess, made by putting other elements into another crystal's structure, and relaxing or resizing it with learned potentials"}, "values": {"filled_shells": {"Ti 3d": {"electrons_per_atom": 2.9, "centre_eV": -2.26, "lower_mark_eV": -5.7, "upper_mark_eV": -0.3}, "Te 5s": {"electrons_per_atom": 1.8, "centre_eV": -11.54, "lower_mark_eV": -12.4, "upper_mark_eV": -9.2}, "Te 5p": {"electrons_per_atom": 4.4, "centre_eV": -3.19, "lower_mark_eV": -5.1, "upper_mark_eV": -1.5}}, "states_at_the_fermi_level_per_eV_per_atom": 0.48, "mean_states_per_eV_per_atom_in_ranges_from_the_fermi_level": {"−1.5 to 0 eV": 0.4, "−0.3 to 0 eV": 0.51, "0 to 0.3 eV": 0.62, "0 to 1.5 eV": 1.15}, "shares_at_the_fermi_level_percent": {"Ti 3d": 81, "Te 5p": 15, "Te 5s": 1, "the rest": 4}, "states_at_the_fermi_level_per_eV_per_atom_of_its_element": {"Ti 3d": 1.04, "Te 5s": 0.006, "Te 5p": 0.11}}, "ground_state": {"method": "r²SCAN+rVV10", "program": "our DFT code", "energy_above_hull_meV_per_atom": 9, "magnetic_order": "ferromagnetic"}, "notes_on_the_results": {"notes": ["Within 1.5 eV of the Fermi level the density of states, per eV and atom and averaged over about 0.1 eV, is highest (1.59) at +0.85 eV. Within 1.5 eV of the Fermi level it is lowest (0.26) at −0.80 eV."]}, "run_times": {"this_property": ["Our DFT code, r²SCAN+rVV10 single point with density of states (16 atoms, 150 k-points, 792-point k-mesh for the density of states, spin-polarised): 5.7 min on 16 vCPUs (AMD EPYC)."]}}